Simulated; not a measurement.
{"series": "Reactions with SiH2Cl2 in the gas: exchange of ligands, by its Si–Cl, at a precursor's C2H5", "what_changes": "the precursor, which may be a fragment of one or the product of its earlier exchanges, and may never have been made", "about": "These values are gathered from the members' own records, and the series may have further members that aren't given here. A pair of members is compared in the methods that have both. The methods disagree on it if two put it in opposite orders, each by more than any stated margin, and it's otherwise too close to tell if one is within that margin. Signs are counted likewise. A percentage is null where the mean size is within the margin. Agreement between methods doesn't show that they're right.", "quantities": [{"quantity": "the reaction's enthalpy at 298 K, in kJ/mol", "methods_and_checks": ["Single points in def2-TZVPD in PySCF, on ωB97X-D3(BJ) structures (or in a few cases ωB97X-V's) that the learned potential OrbMol-v2 proposed, with harmonic thermal terms. Each is one reaction of free molecules in the gas, which was listed by rule, and the pair may react faster in another way. Against measurements on small molecules, ωB97M-V missed three of our five marks. Its reaction enthalpies are off by 7 kJ/mol on average (8%) in 27 cases with no transition metal, which passed, and by 20 (24%) in 14 with one, which missed. Its 16 rates of abstraction are off threefold on average, which passed. Its 12 other rates are off twentyfold, and their changes between like cases by 106%, which missed. The worst are its only two of transition metals: Ti(NMe2)4 with NH3 is ten million times too slow, for no known reason, and Fe(CO)4 with H2, which changes spin, 20,000 times too fast. Its 20 activation energies are off by 7 kJ/mol (42%), which missed. In that order CCSD(T), which lacks that Ti case, is off by 6%, 16%, elevenfold, eightfold and 21%. Four more cases have no calculated rate. Nearly all the rates are of silanes and germanes, and none is of Mo, W, Ru, Rh or Ir, nor of an exchange between centres, a silylation, an addition to an oxo or a transfer of O."], "members": [{"member": "Al(C2H5)3 + SiH2Cl2 → Al(C2H5)2Cl + SiH2ClCH2CH3", "ωB97M-V": -95.7, "PW6B95-D3(BJ)": -95.9, "PBE0-D3(BJ)": -96.1, "r²SCAN-D4": -96.7}, {"member": "Ga(C2H5)3 + SiH2Cl2 → Ga(C2H5)2Cl + SiH2ClCH2CH3", "ωB97M-V": -71.9, "PW6B95-D3(BJ)": -74.6, "PBE0-D3(BJ)": -74.1, "r²SCAN-D4": -73.6}, {"member": "Ru(C2H5)Cp(CO)2 + SiH2Cl2 → RuCpCl(CO)2 + SiH2ClCH2CH3 (Cp is cyclopentadienyl, C5H5)", "note": "Its own record has doubts.", "ωB97M-V": -10.5, "PW6B95-D3(BJ)": -7.6, "PBE0-D3(BJ)": -5.0, "r²SCAN-D4": 2.1}], "agreement": {"margin": 4.0, "all methods": {"on_each_member's_sign": {"agree": 2, "disagree": 0, "too_close_to_tell": 1}, "on_each_pair's_order": {"agree": 3, "disagree": 0}}, "PW6B95-D3(BJ) against ωB97M-V": {"on_each_member's_sign": {"agree": 3, "disagree": 0}, "on_each_pair's_order": {"agree": 3, "disagree": 0}, "mean_difference": 0.0, "mean_absolute_difference_as_percent_of_the_mean_size": 3.3, "mean_absolute_difference_in_changes_between_members_as_percent_of_their_mean_size": 6.6}, "PBE0-D3(BJ) against ωB97M-V": {"on_each_member's_sign": {"agree": 3, "disagree": 0}, "on_each_pair's_order": {"agree": 3, "disagree": 0}, "mean_difference": 0.967, "mean_absolute_difference_as_percent_of_the_mean_size": 4.5, "mean_absolute_difference_in_changes_between_members_as_percent_of_their_mean_size": 9.0}, "r²SCAN-D4 against ωB97M-V": {"on_each_member's_sign": {"agree": 2, "disagree": 0, "too_close_to_tell": 1}, "on_each_pair's_order": {"agree": 3, "disagree": 0}, "mean_difference": 3.3, "mean_absolute_difference_as_percent_of_the_mean_size": 8.6, "mean_absolute_difference_in_changes_between_members_as_percent_of_their_mean_size": 16.8}}}, {"quantity": "the enthalpy of the fastest path's highest saddle over the free reactants at 298 K, in kJ/mol", "methods_and_checks": ["Single points in def2-TZVPD in PySCF, on ωB97X-D3(BJ) structures (or in a few cases ωB97X-V's) that the learned potential OrbMol-v2 proposed, with harmonic thermal terms. Each is one reaction of free molecules in the gas, which was listed by rule, and the pair may react faster in another way. Against measurements on small molecules, ωB97M-V missed three of our five marks. Its reaction enthalpies are off by 7 kJ/mol on average (8%) in 27 cases with no transition metal, which passed, and by 20 (24%) in 14 with one, which missed. Its 16 rates of abstraction are off threefold on average, which passed. Its 12 other rates are off twentyfold, and their changes between like cases by 106%, which missed. The worst are its only two of transition metals: Ti(NMe2)4 with NH3 is ten million times too slow, for no known reason, and Fe(CO)4 with H2, which changes spin, 20,000 times too fast. Its 20 activation energies are off by 7 kJ/mol (42%), which missed. In that order CCSD(T), which lacks that Ti case, is off by 6%, 16%, elevenfold, eightfold and 21%. Four more cases have no calculated rate. Nearly all the rates are of silanes and germanes, and none is of Mo, W, Ru, Rh or Ir, nor of an exchange between centres, a silylation, an addition to an oxo or a transfer of O."], "members": [{"member": "Al(C2H5)3 + SiH2Cl2 → Al(C2H5)2Cl + SiH2ClCH2CH3", "ωB97M-V": 42.0, "PW6B95-D3(BJ)": 30.4, "PBE0-D3(BJ)": 32.3, "r²SCAN-D4": 37.1}, {"member": "Ga(C2H5)3 + SiH2Cl2 → Ga(C2H5)2Cl + SiH2ClCH2CH3", "ωB97M-V": 76.8, "PW6B95-D3(BJ)": 67.5, "PBE0-D3(BJ)": 68.6, "r²SCAN-D4": 71.5}], "agreement": {"margin": 4.0, "all methods": {"on_each_member's_sign": {"agree": 2, "disagree": 0}, "on_each_pair's_order": {"agree": 1, "disagree": 0}}, "PW6B95-D3(BJ) against ωB97M-V": {"on_each_member's_sign": {"agree": 2, "disagree": 0}, "on_each_pair's_order": {"agree": 1, "disagree": 0}, "mean_difference": -10.4, "mean_absolute_difference_as_percent_of_the_mean_size": 17.6, "mean_absolute_difference_in_changes_between_members_as_percent_of_their_mean_size": 6.6}, "PBE0-D3(BJ) against ωB97M-V": {"on_each_member's_sign": {"agree": 2, "disagree": 0}, "on_each_pair's_order": {"agree": 1, "disagree": 0}, "mean_difference": -8.95, "mean_absolute_difference_as_percent_of_the_mean_size": 15.1, "mean_absolute_difference_in_changes_between_members_as_percent_of_their_mean_size": 4.3}, "r²SCAN-D4 against ωB97M-V": {"on_each_member's_sign": {"agree": 2, "disagree": 0}, "on_each_pair's_order": {"agree": 1, "disagree": 0}, "mean_difference": -5.1, "mean_absolute_difference_as_percent_of_the_mean_size": 8.6, "mean_absolute_difference_in_changes_between_members_as_percent_of_their_mean_size": 1.1}}}]}